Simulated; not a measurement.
{"series": "On HfF₄(100) with one added HfF₄ unit, one Hf atom takes 1 of a neutral base", "what_changes": "the ligand", "about": "These values are gathered from the members' own records, and the series may have further members that aren't given here. A pair of members is compared in the methods that have both. The methods disagree on it if two put it in opposite orders, each by more than any stated margin, and it's otherwise too close to tell if one is within that margin. Signs are counted likewise. A percentage is null where the mean size is within the margin. Agreement between methods doesn't show that they're right.", "quantities": [{"quantity": "the energy to take up the last ligand, in eV", "methods_and_checks": ["A model of a step in thermal atomic layer etching. Materials and reagents are varied systematically, so this pair needn't be a known or workable etch. Each value is the energy of its equation's right side less the left, so a large positive one is a very unfavourable step. What isn't in square brackets is a gas. Each gas is the one written molecule, though some would condense or form dimers, as those of Al and Ga do strongly. Plane-wave PAW DFT, with no zero-point terms. Learned potentials proposed the structures, r²SCAN+rVV10 converged them, and any other method is a single point on those. RPBE has no dispersion term, so can put a state that dispersion binds, as it does a large adsorbed molecule, far too high. This sort of step hasn't been checked against measurements on surfaces. With two or more ligands on the atom, one search alone can miss a far lower form. "], "members": [{"member": "CO", "note": "[surface] + CO → [Hf with 1 CO]. It starts from a rebuilt surface, 0.09 eV below the prepared one in r²SCAN+rVV10, in which the Hf atom has 6 F as neighbours. HSE06-D3(BJ), rev-vdW-DF2 and above all RPBE put the prepared surface below the rebuilt one, which shifts their values wherever only one side is rebuilt.", "r²SCAN+rVV10": -0.47, "HSE06-D3(BJ)": -0.6, "ωB97M-V": -0.36}, {"member": "NH₃", "note": "[surface] + NH₃ → [Hf with 1 NH₃]. It starts from a rebuilt surface, 0.09 eV below the prepared one in r²SCAN+rVV10, in which the Hf atom has 6 F as neighbours. HSE06-D3(BJ), rev-vdW-DF2 and above all RPBE put the prepared surface below the rebuilt one, which shifts their values wherever only one side is rebuilt. With 1 NH₃, 1 of the surface's own F has gone to a new site, and that state's energy includes this, on which the methods can differ much.", "r²SCAN+rVV10": -1.65, "HSE06-D3(BJ)": -1.7, "rev-vdW-DF2": -1.59, "ωB97M-V": -1.57}, {"member": "PMe₃", "note": "[surface] + PMe₃ → [Hf with 1 PMe₃]. It starts from a rebuilt surface, 0.09 eV below the prepared one in r²SCAN+rVV10, in which the Hf atom has 6 F as neighbours. HSE06-D3(BJ), rev-vdW-DF2 and above all RPBE put the prepared surface below the rebuilt one, which shifts their values wherever only one side is rebuilt. PMe₃ is trimethylphosphine.", "r²SCAN+rVV10": -1.49, "HSE06-D3(BJ)": -1.68, "rev-vdW-DF2": -1.5}, {"member": "TMEDA", "note": "[surface] + TMEDA → [Hf with 1 TMEDA]. It starts from a rebuilt surface, 0.09 eV below the prepared one in r²SCAN+rVV10, in which the Hf atom has 6 F as neighbours. HSE06-D3(BJ), rev-vdW-DF2 and above all RPBE put the prepared surface below the rebuilt one, which shifts their values wherever only one side is rebuilt. With 1 TMEDA, 1 of the surface's own F has gone to a new site, and that state's energy includes this, on which the methods can differ much. TMEDA is tetramethylethylenediamine.", "r²SCAN+rVV10": -2.94, "HSE06-D3(BJ)": -2.81, "rev-vdW-DF2": -2.58, "ωB97M-V": -2.94}, {"member": "py", "note": "[surface] + pyridine → [Hf with 1 py]. It starts from a rebuilt surface, 0.09 eV below the prepared one in r²SCAN+rVV10, in which the Hf atom has 6 F as neighbours. HSE06-D3(BJ), rev-vdW-DF2 and above all RPBE put the prepared surface below the rebuilt one, which shifts their values wherever only one side is rebuilt. With 1 py, 1 of the surface's own F has gone to a new site, and that state's energy includes this, on which the methods can differ much. py is pyridine.", "r²SCAN+rVV10": -1.74, "HSE06-D3(BJ)": -1.78, "rev-vdW-DF2": -1.64, "ωB97M-V": -1.66}]}, {"quantity": "the energy for the atom to leave with its ligands, in eV", "methods_and_checks": ["A model of a step in thermal atomic layer etching. Materials and reagents are varied systematically, so this pair needn't be a known or workable etch. Each value is the energy of its equation's right side less the left, so a large positive one is a very unfavourable step. What isn't in square brackets is a gas. Each gas is the one written molecule, though some would condense or form dimers, as those of Al and Ga do strongly. Plane-wave PAW DFT, with no zero-point terms. Learned potentials proposed the structures, r²SCAN+rVV10 converged them, and any other method is a single point on those. RPBE has no dispersion term, so can put a state that dispersion binds, as it does a large adsorbed molecule, far too high. This sort of step hasn't been checked against measurements on surfaces. With two or more ligands on the atom, one search alone can miss a far lower form. "], "members": [{"member": "CO", "note": "[Hf with 1 CO] → [vacancy] + HfF₄(CO). It starts from a rebuilt surface, 0.09 eV below the prepared one in r²SCAN+rVV10, in which the Hf atom has 6 F as neighbours. HSE06-D3(BJ), rev-vdW-DF2 and above all RPBE put the prepared surface below the rebuilt one, which shifts their values wherever only one side is rebuilt.", "r²SCAN+rVV10": 2.31, "HSE06-D3(BJ)": 1.9, "rev-vdW-DF2": 1.56, "RPBE": -0.09, "ωB97M-V": 2.31}, {"member": "NH₃", "note": "[Hf with 1 NH₃] → [vacancy] + HfF₄(NH₃). It starts from a rebuilt surface, 0.09 eV below the prepared one in r²SCAN+rVV10, in which the Hf atom has 6 F as neighbours. HSE06-D3(BJ), rev-vdW-DF2 and above all RPBE put the prepared surface below the rebuilt one, which shifts their values wherever only one side is rebuilt. With 1 NH₃, 1 of the surface's own F has gone to a new site, and that state's energy includes this, on which the methods can differ much.", "r²SCAN+rVV10": 2.74, "HSE06-D3(BJ)": 2.24, "rev-vdW-DF2": 1.87, "RPBE": -0.14, "ωB97M-V": 2.73}, {"member": "PMe₃", "note": "[Hf with 1 PMe₃] → [vacancy] + HfF₄(PMe₃). It starts from a rebuilt surface, 0.09 eV below the prepared one in r²SCAN+rVV10, in which the Hf atom has 6 F as neighbours. HSE06-D3(BJ), rev-vdW-DF2 and above all RPBE put the prepared surface below the rebuilt one, which shifts their values wherever only one side is rebuilt.", "r²SCAN+rVV10": 2.71, "HSE06-D3(BJ)": 2.32, "rev-vdW-DF2": 1.91, "RPBE": -0.02, "ωB97M-V": 2.72}, {"member": "TMEDA", "note": "[Hf with 1 TMEDA] → [vacancy] + HfF₄(TMEDA). It starts from a rebuilt surface, 0.09 eV below the prepared one in r²SCAN+rVV10, in which the Hf atom has 6 F as neighbours. HSE06-D3(BJ), rev-vdW-DF2 and above all RPBE put the prepared surface below the rebuilt one, which shifts their values wherever only one side is rebuilt. With 1 TMEDA, 1 of the surface's own F has gone to a new site, and that state's energy includes this, on which the methods can differ much.", "r²SCAN+rVV10": 2.99, "HSE06-D3(BJ)": 2.49, "rev-vdW-DF2": 2.0, "RPBE": -0.6, "ωB97M-V": 3.01}, {"member": "py", "note": "[Hf with 1 py] → [vacancy] + HfF₄(py). It starts from a rebuilt surface, 0.09 eV below the prepared one in r²SCAN+rVV10, in which the Hf atom has 6 F as neighbours. HSE06-D3(BJ), rev-vdW-DF2 and above all RPBE put the prepared surface below the rebuilt one, which shifts their values wherever only one side is rebuilt. With 1 py, 1 of the surface's own F has gone to a new site, and that state's energy includes this, on which the methods can differ much.", "r²SCAN+rVV10": 2.75, "HSE06-D3(BJ)": 2.27, "rev-vdW-DF2": 1.85, "RPBE": -0.39, "ωB97M-V": 2.74}], "agreement": {"margin": 0.03, "all methods but RPBE": {"on_each_member's_sign": {"agree": 5, "disagree": 0}, "on_each_pair's_order": {"agree": 7, "disagree": 1, "too_close_to_tell": 2}}, "all methods": {"on_each_member's_sign": {"agree": 0, "disagree": 4, "too_close_to_tell": 1}, "on_each_pair's_order": {"agree": 1, "disagree": 7, "too_close_to_tell": 2}}, "HSE06-D3(BJ) against r²SCAN+rVV10": {"on_each_member's_sign": {"agree": 5, "disagree": 0}, "on_each_pair's_order": {"agree": 7, "disagree": 1, "too_close_to_tell": 2}, "mean_difference": -0.456, "mean_absolute_difference_as_percent_of_the_mean_size": 16.9, "mean_absolute_difference_in_changes_between_members_as_percent_of_their_mean_size": 22.1}, "rev-vdW-DF2 against r²SCAN+rVV10": {"on_each_member's_sign": {"agree": 5, "disagree": 0}, "on_each_pair's_order": {"agree": 7, "disagree": 1, "too_close_to_tell": 2}, "mean_difference": -0.862, "mean_absolute_difference_as_percent_of_the_mean_size": 31.9, "mean_absolute_difference_in_changes_between_members_as_percent_of_their_mean_size": 41.4}, "ωB97M-V against r²SCAN+rVV10": {"on_each_member's_sign": {"agree": 5, "disagree": 0}, "on_each_pair's_order": {"agree": 7, "disagree": 0, "too_close_to_tell": 3}, "mean_difference": 0.002, "mean_absolute_difference_as_percent_of_the_mean_size": 0.4, "mean_absolute_difference_in_changes_between_members_as_percent_of_their_mean_size": 5.7}, "RPBE against r²SCAN+rVV10": {"on_each_member's_sign": {"agree": 0, "disagree": 4, "too_close_to_tell": 1}, "on_each_pair's_order": {"agree": 1, "disagree": 7, "too_close_to_tell": 2}, "mean_difference": -2.95, "mean_absolute_difference_as_percent_of_the_mean_size": 109.2, "mean_absolute_difference_in_changes_between_members_as_percent_of_their_mean_size": 199.3}}}, {"quantity": "the energy of the whole removal from this site, in eV", "methods_and_checks": ["A model of a step in thermal atomic layer etching. Materials and reagents are varied systematically, so this pair needn't be a known or workable etch. Each value is the energy of its equation's right side less the left, so a large positive one is a very unfavourable step. What isn't in square brackets is a gas. Each gas is the one written molecule, though some would condense or form dimers, as those of Al and Ga do strongly. Plane-wave PAW DFT, with no zero-point terms. Learned potentials proposed the structures, r²SCAN+rVV10 converged them, and any other method is a single point on those. RPBE has no dispersion term, so can put a state that dispersion binds, as it does a large adsorbed molecule, far too high. This sort of step hasn't been checked against measurements on surfaces. With two or more ligands on the atom, one search alone can miss a far lower form. "], "members": [{"member": "CO", "note": "[surface] + CO → [vacancy] + HfF₄(CO). It starts from a rebuilt surface, 0.09 eV below the prepared one in r²SCAN+rVV10, in which the Hf atom has 6 F as neighbours. HSE06-D3(BJ), rev-vdW-DF2 and above all RPBE put the prepared surface below the rebuilt one, which shifts their values wherever only one side is rebuilt.", "r²SCAN+rVV10": 1.85, "HSE06-D3(BJ)": 1.3, "RPBE": -0.9, "ωB97M-V": 1.95}, {"member": "NH₃", "note": "[surface] + NH₃ → [vacancy] + HfF₄(NH₃). It starts from a rebuilt surface, 0.09 eV below the prepared one in r²SCAN+rVV10, in which the Hf atom has 6 F as neighbours. HSE06-D3(BJ), rev-vdW-DF2 and above all RPBE put the prepared surface below the rebuilt one, which shifts their values wherever only one side is rebuilt.", "ωB97M-V": 1.16}, {"member": "PMe₃", "note": "[surface] + PMe₃ → [vacancy] + HfF₄(PMe₃). It starts from a rebuilt surface, 0.09 eV below the prepared one in r²SCAN+rVV10, in which the Hf atom has 6 F as neighbours. HSE06-D3(BJ), rev-vdW-DF2 and above all RPBE put the prepared surface below the rebuilt one, which shifts their values wherever only one side is rebuilt.", "r²SCAN+rVV10": 1.22}, {"member": "TMEDA", "note": "[surface] + TMEDA → [vacancy] + HfF₄(TMEDA). It starts from a rebuilt surface, 0.09 eV below the prepared one in r²SCAN+rVV10, in which the Hf atom has 6 F as neighbours. HSE06-D3(BJ), rev-vdW-DF2 and above all RPBE put the prepared surface below the rebuilt one, which shifts their values wherever only one side is rebuilt.", "r²SCAN+rVV10": 0.05, "ωB97M-V": 0.07}, {"member": "py", "note": "[surface] + pyridine → [vacancy] + HfF₄(py). It starts from a rebuilt surface, 0.09 eV below the prepared one in r²SCAN+rVV10, in which the Hf atom has 6 F as neighbours. HSE06-D3(BJ), rev-vdW-DF2 and above all RPBE put the prepared surface below the rebuilt one, which shifts their values wherever only one side is rebuilt.", "r²SCAN+rVV10": 1.01, "ωB97M-V": 1.08}]}, {"quantity": "the energy of the whole removal from the bulk crystal, in eV", "methods_and_checks": ["A model of a step in thermal atomic layer etching. Materials and reagents are varied systematically, so this pair needn't be a known or workable etch. Each value is the energy of its equation's right side less the left, so a large positive one is a very unfavourable step. What isn't in square brackets is a gas. Each gas is the one written molecule, though some would condense or form dimers, as those of Al and Ga do strongly. Plane-wave PAW DFT, with no zero-point terms. Learned potentials proposed the structures, r²SCAN+rVV10 converged them, and any other method is a single point on those. RPBE has no dispersion term, so can put a state that dispersion binds, as it does a large adsorbed molecule, far too high. This sort of step hasn't been checked against measurements on surfaces. With two or more ligands on the atom, one search alone can miss a far lower form. "], "members": [{"member": "CO", "note": "[Hf's share of the crystal] + CO → HfF₄(CO).", "r²SCAN+rVV10": 2.36, "HSE06-D3(BJ)": 2.07, "rev-vdW-DF2": 1.69, "RPBE": 0.37, "ωB97M-V": 2.46}, {"member": "NH₃", "note": "[Hf's share of the crystal] + NH₃ → HfF₄(NH₃).", "r²SCAN+rVV10": 1.6, "HSE06-D3(BJ)": 1.32, "rev-vdW-DF2": 0.99, "RPBE": -0.25, "ωB97M-V": 1.66}, {"member": "PMe₃", "note": "[Hf's share of the crystal] + PMe₃ → HfF₄(PMe₃).", "r²SCAN+rVV10": 1.73, "HSE06-D3(BJ)": 1.41, "rev-vdW-DF2": 1.13, "RPBE": -0.09, "ωB97M-V": 1.84}, {"member": "TMEDA", "note": "[Hf's share of the crystal] + TMEDA → HfF₄(TMEDA).", "r²SCAN+rVV10": 0.56, "HSE06-D3(BJ)": 0.46, "rev-vdW-DF2": 0.13, "RPBE": -0.51}, {"member": "py", "note": "[Hf's share of the crystal] + pyridine → HfF₄(py).", "r²SCAN+rVV10": 1.53, "HSE06-D3(BJ)": 1.26, "rev-vdW-DF2": 0.92, "ωB97M-V": 1.58}]}]}